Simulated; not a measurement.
{"series": "Ir in place of W at the dislocations of W", "what_changes": "the dislocation", "about": "These values are gathered from the members' own records, and the series may have further members that aren't given here. A pair of members is compared in the methods that have both. The methods disagree on it if two put it in opposite orders, each by more than any stated margin, and it's otherwise too close to tell if one is within that margin. Signs are counted likewise. A percentage is null where the mean size is within the margin. Agreement between methods doesn't show that they're right.", "quantities": [{"quantity": "the binding energy at the best place found, in eV (positive for attraction)", "methods_and_checks": ["Plane-wave PAW DFT, on periodic arrays of dislocations 1 to 4 nm apart. PBEsol relaxed the structures, or RPBE those of Fe, Co and Ni, and the other methods are single points. This kind of calculation narrowly missed its check against measurements. r²SCAN gave 9 of 13 bindings within a factor of 1.5 (median error 18%), while H in Al, N in Fe, O in Ta and Ag in Al were 36 to 70% too weak. Differences between like cases had 13 of 16 signs right, but a median error of 53%, where 50% was allowed. That covers only the hosts Al, Fe, Ni, Cu, Ag, Ta and W."], "members": [{"member": "1/2⟨111⟩ 71° mixed dislocation", "PBEsol": 1.28, "r²SCAN": 1.31, "RPBE": 1.22}, {"member": "1/2⟨111⟩ edge dislocation", "PBEsol": 1.48, "r²SCAN": 1.62, "RPBE": 1.46}, {"member": "1/2⟨111⟩ screw dislocation", "PBEsol": 1.11, "r²SCAN": 1.08, "RPBE": 1.05}, {"member": "⟨100⟩ edge dislocation", "PBEsol": 1.93, "r²SCAN": 2.06, "RPBE": 1.89}], "agreement": {"margin": 0.03, "all methods": {"on_each_member's_sign": {"agree": 4, "disagree": 0}, "on_each_pair's_order": {"agree": 6, "disagree": 0}}, "r²SCAN against PBEsol": {"on_each_member's_sign": {"agree": 4, "disagree": 0}, "on_each_pair's_order": {"agree": 6, "disagree": 0}, "mean_difference": 0.0675, "mean_absolute_difference_as_percent_of_the_mean_size": 5.7, "mean_absolute_difference_in_changes_between_members_as_percent_of_their_mean_size": 22.9}, "RPBE against PBEsol": {"on_each_member's_sign": {"agree": 4, "disagree": 0}, "on_each_pair's_order": {"agree": 6, "disagree": 0}, "mean_difference": -0.045, "mean_absolute_difference_as_percent_of_the_mean_size": 3.1, "mean_absolute_difference_in_changes_between_members_as_percent_of_their_mean_size": 5.3}}}]}